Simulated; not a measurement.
{"formula": "AcPd4Al", "space_group": "Cmmm", "property": "Bader charges", "method": {"name": "r²SCAN, with Bader's analysis of the density", "program": "our DFT code", "known_error": "In our tests on over 100 crystals, our DFT code's and VASP's mean charges of an element differed by 0.01 e in the median, and by about 0.3 e at most, in perchlorates, where our DFT code's match a calculation with all the electrons."}, "notes": ["A Bader charge is not an oxidation state: in a salt it's usually smaller, and in an alloy it also counts how the atoms share the space.", "Our own script averages the atoms' charges, and gives any maximum of the density on a bond between two like atoms of a non-metal or metalloid to those atoms.", "Electrons between the atoms, as in an electride, count as an atom's unless the density has a maximum there.", "The values leave out spin–orbit coupling."], "structure": {"cell": {"a": 5.769, "b": 8.855, "c": 4.414}, "sites": [["Ac", "2a", 0, 0, 0], ["Pd", "4f", 0.25, 0.25, 0.5], ["Pd", "4i", 0, 0.343, 0], ["Al", "2c", 0.5, 0, 0.5]], "relaxed_in": "r²SCAN", "starting_structure": "a guess, made by putting other elements into another crystal's structure, and relaxing or resizing it with learned potentials"}, "values": {"mean_charges_e": {"Ac": 1.76, "Pd": -0.85, "Al": 1.63}, "mean_basin_volumes_Å3": {"Ac": 23.5, "Pd": 20.2, "Al": 8.3}}, "ground_state": {"method": "r²SCAN", "program": "our DFT code", "energy_above_hull_meV_per_atom": 0, "magnetic_order": "none"}, "run_times": {"this_property": ["Our DFT code, r²SCAN single point with Bader charges (6 atoms, 768 k-points): 35 s on 4 vCPUs (Intel Xeon)."]}}